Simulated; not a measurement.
{"formula": "Ti6GaAl5", "space_group": "P2/m", "property": "orbital make-up of the electronic states", "method": {"name": "r²SCAN, with Löwdin's projections of the states", "program": "our DFT code", "known_error": "In our tests on 61 crystals, our DFT code and VASP agreed within 0.05 eV on a centre and 1 point on a share nine times in ten, but another choice of orbitals often changes a share by 10 to 60% of itself, and typically moves a centre by 0.1 eV, or by 0.3 for an early metal's d and 0.7 for a metal's p."}, "notes": ["Our DFT code projects the states on free atoms' orbitals, made orthogonal by Löwdin's method, and our own script averages over energy, so counts and shares are approximate.", "A shell's centre is the mean energy of the middle 80% of its filled states, over all its element's atoms, and its marks are the means around their 10% and 90% points. Its count includes its share of the bonds, so a formally empty shell has one too.", "Energies are from the Fermi level, and states are counted down to −17 eV. A shell may have gaps between its marks, so its centre is a mean and needn't be a level. Weight in a distant band can pull a mark far out, and the centre too.", "Densities of states are of both spins, and are converged to about 5%, except beside narrow peaks and in dips. Those at the Fermi level are averaged over about 0.1 eV, so beside a steep edge they take in its tail.", "The rest of the states lies in shells that aren't named, such as most elements' outer s, or in no orbital, as between the atoms. Most metals' empty p shells aren't projected on, so their neighbours' counts and shares take in part of that weight.", "The remaining notes are on the crystal's structure and ground state.", "r²SCAN can give a metal moments that are too large, or that the real one lacks, and can choose the wrong order."], "values": {"filled_shells": {"Ti 3d": {"electrons_per_atom": 3.0, "centre_eV": -1.48, "lower_mark_eV": -4.0, "upper_mark_eV": -0.3}, "Ga 4s": {"electrons_per_atom": 1.1, "centre_eV": -7.0, "lower_mark_eV": -9.1, "upper_mark_eV": -3.4}, "Ga 4p": {"electrons_per_atom": 2.5, "centre_eV": -3.14, "lower_mark_eV": -6.7, "upper_mark_eV": -1.0}, "Al 3p": {"electrons_per_atom": 2.4, "centre_eV": -3.07, "lower_mark_eV": -6.8, "upper_mark_eV": -1.0}}, "states_at_the_fermi_level_per_eV_per_atom": 0.58, "mean_states_per_eV_per_atom_in_ranges_from_the_fermi_level": {"−1.5 to 0 eV": 0.7, "−0.3 to 0 eV": 0.73, "0 to 0.3 eV": 0.63, "0 to 1.5 eV": 0.73}, "shares_at_the_fermi_level_percent": {"Ti 3d": 79, "Al 3p": 12, "Ga 4p": 2, "the rest": 7}, "states_at_the_fermi_level_per_eV_per_atom_of_its_element": {"Ti 3d": 0.92, "Ga 4s": 0.01, "Ga 4p": 0.16, "Al 3p": 0.16}}, "structure": {"cell": {"a": 4.933, "b": 5.631, "c": 6.915, "beta": 91.5}, "sites": [["Ti", "2i", 0, 0.2498, 0], ["Ti", "4o", 0.3315, 0.2496, 0.333], ["Ga", "1d", 0.5, 0, 0], ["Al", "1e", 0.5, 0.5, 0], ["Al", "2m", 0.1688, 0, 0.6651], ["Al", "2n", 0.1691, 0.5, 0.6654]], "relaxed_in": "r²SCAN", "starting_structure": "a guess, made by putting other elements into another crystal's structure, and relaxing or resizing it with learned potentials"}, "ground_state": {"method": "r²SCAN", "program": "our DFT code", "energy_above_hull_meV_per_atom": 3, "magnetic_order": "antiferromagnetic"}, "notes_on_the_results": {"notes": ["Within 1.5 eV of the Fermi level the density of states, per eV and atom and averaged over about 0.1 eV, is highest (0.98) at the upper end of that range. Within 1.5 eV of the Fermi level it is lowest (0.54) at −1.15 eV."]}, "run_times": {"this_property": ["Our DFT code, r²SCAN single point with density of states (24 atoms, 175 k-points, 864-point k-mesh for the density of states, spin-polarised): 13 min on 16 vCPUs (AMD EPYC)."]}}